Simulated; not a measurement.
{"material": "amorphous Si₄₉Mg₄₃Ti₈ oxynitride with 23% N", "family": "silicate, aluminate and oxynitride glasses", "design": {"Al": 0, "Mg": 43, "Sr": 0, "La": 0, "Y": 0, "Sc": 0, "Ta": 0, "Ti": 8, "nitrogen": 23}, "nominal_atomic_percent": {"Si": 20.35, "Mg": 17.86, "Ti": 3.32, "O": 45.02, "N": 13.45}, "method": "One small cell of this glass, which a learned potential quenched from the melt. r²SCAN in the DFT code relaxed the atoms without spin, in a cell whose volume the potential had set, and HSE06 was run on the result. A gap lies between a cell's highest filled and lowest empty levels at Γ, so tail and defect states count. The formation energy is from the elements' crystals and O₂ and N₂ molecules, with no correction. The quench is many orders of magnitude faster than any real melt's, and the glass has no hydrogen or pores, so a deposited film may be denser or lighter. This composition may crystallise, unmix or lose nitrogen when it is really melted.", "check_against_measurements": "None of these values has been checked against measurements.", "atoms_in_the_cell": {"Mg": 14, "N": 12, "O": 36, "Si": 17, "Ti": 3}, "shows_crystalline_order": false, "formation_energy_ev_per_atom": -2.441, "r2scan_gap_ev": 2.199, "hse06_gap_ev": 3.405, "relaxation": {"converged": true, "steps": 9, "energy_change_ev": -0.152, "largest_force_left_ev_per_angstrom": 0.013}, "structure_from_the_learned_potential": {"cubic_cell_side_angstrom": 10.004, "positions_angstrom": {"Mg": [[0.258, 9.482, 6.673], [2.382, 2.709, 4.425], [1.355, 7.098, 5.014], [9.883, 7.145, 9.878], [2.789, 5.758, 0.002], [8.08, 8.523, 4.854], [2.292, 8.11, 1.828], [7.912, 2.933, 5.457], [9.718, 3.774, 2.695], [2.116, 1.724, 1.646], [5.116, 1.095, 3.644], [6.664, 8.944, 7.786], [8.212, 4.584, 7.852], [7.549, 9.68, 1.518]], "N": [[1.834, 5.914, 6.624], [5.858, 6.449, 3.885], [8.316, 5.078, 3.348], [1.921, 3.061, 6.405], [1.274, 6.302, 1.16], [1.664, 9.836, 0.704], [9.753, 1.38, 9.28], [7.39, 5.113, 5.936], [4.847, 2.864, 7.427], [4.816, 5.607, 6.422], [6.993, 0.948, 9.488], [6.117, 7.758, 9.454]], "O": [[9.754, 4.48, 5.772], [3.655, 5.2, 8.445], [5.821, 3.994, 2.698], [6.291, 1.886, 5.11], [2.258, 2.575, 9.262], [1.92, 8.912, 5.539], [0.613, 3.155, 1.039], [2.585, 0.354, 7.608], [9.374, 7.015, 5.037], [6.25, 4.952, 8.766], [6.69, 5.893, 1.266], [9.469, 9.881, 4.757], [8.414, 9.926, 7.404], [3.699, 2.416, 2.79], [4.625, 9.041, 4.338], [4.519, 9.996, 9.979], [1.377, 1.321, 3.446], [8.382, 6.126, 9.163], [3.362, 7.718, 9.95], [4.737, 8.15, 1.929], [8.079, 2.603, 7.458], [7.029, 8.746, 3.196], [6.69, 7.745, 6.121], [4.869, 2.731, 0.488], [2.46, 6.851, 3.408], [5.987, 0.864, 1.919], [3.81, 1.353, 5.46], [9.034, 2.37, 3.944], [3.621, 7.895, 7.286], [0.316, 4.092, 8.336], [1.502, 4.349, 3.402], [9.318, 0.596, 2.063], [5.295, 0.142, 6.974], [0.878, 8.317, 8.386], [3.479, 4.809, 1.643], [9.03, 8.845, 0.401]], "Si": [[5.63, 1.24, 0.369], [0.643, 2.857, 9.452], [6.747, 5.362, 2.814], [8.724, 5.517, 4.939], [6.858, 6.259, 9.697], [5.267, 1.628, 6.311], [9.981, 0.146, 0.548], [1.056, 4.436, 6.77], [5.034, 4.516, 7.741], [2.051, 5.555, 2.473], [6.177, 6.262, 5.63], [3.384, 6.277, 7.08], [4.84, 8.389, 0.296], [8.224, 1.254, 8.385], [5.557, 8.064, 3.372], [4.513, 3.521, 1.892], [9.804, 0.992, 3.636]], "Ti": [[2.957, 2.203, 7.579], [3.572, 9.364, 5.992], [2.318, 9.104, 8.995]]}}, "structure_relaxed_by_dft": {"cubic_cell_side_angstrom": 10.004, "positions_angstrom": {"Mg": [[0.327, 9.55, 6.692], [2.394, 2.721, 4.42], [1.337, 7.066, 5.004], [9.87, 7.14, 9.921], [2.812, 5.777, 0.013], [8.084, 8.534, 4.869], [2.306, 8.085, 1.846], [7.916, 2.921, 5.457], [9.728, 3.785, 2.686], [2.123, 1.729, 1.677], [5.141, 1.09, 3.653], [6.657, 8.941, 7.761], [8.189, 4.566, 7.85], [7.554, 9.702, 1.539]], "N": [[1.805, 5.924, 6.649], [5.886, 6.463, 3.869], [8.334, 5.087, 3.354], [1.901, 3.07, 6.396], [1.289, 6.292, 1.17], [1.65, 9.857, 0.756], [9.734, 1.366, 9.307], [7.379, 5.124, 5.946], [4.83, 2.875, 7.414], [4.798, 5.601, 6.387], [6.979, 0.925, 9.476], [6.112, 7.753, 9.43]], "O": [[9.741, 4.473, 5.778], [3.661, 5.229, 8.431], [5.849, 3.978, 2.694], [6.295, 1.865, 5.12], [2.248, 2.544, 9.18], [1.92, 8.894, 5.476], [0.657, 3.134, 1.036], [2.434, 0.321, 7.535], [9.373, 7.016, 5.041], [6.253, 4.94, 8.752], [6.713, 5.895, 1.259], [9.483, 9.896, 4.77], [8.44, 9.907, 7.412], [3.718, 2.426, 2.815], [4.616, 9.051, 4.315], [4.501, 10.001, 9.958], [1.398, 1.312, 3.468], [8.381, 6.12, 9.164], [3.347, 7.752, 9.916], [4.747, 8.148, 1.909], [8.071, 2.58, 7.458], [7.026, 8.778, 3.213], [6.663, 7.761, 6.098], [4.852, 2.719, 0.499], [2.476, 6.824, 3.422], [5.969, 0.855, 1.916], [3.799, 1.356, 5.483], [9.069, 2.39, 3.962], [3.667, 7.885, 7.189], [0.29, 4.073, 8.35], [1.522, 4.332, 3.405], [9.319, 0.625, 2.083], [5.277, 0.155, 7.003], [0.912, 8.328, 8.471], [3.496, 4.809, 1.65], [9.023, 8.847, 0.433]], "Si": [[5.634, 1.236, 0.369], [0.646, 2.827, 9.452], [6.766, 5.364, 2.812], [8.71, 5.525, 4.956], [6.855, 6.26, 9.686], [5.271, 1.627, 6.329], [9.972, 0.144, 0.581], [1.022, 4.44, 6.795], [5.035, 4.523, 7.722], [2.061, 5.541, 2.479], [6.167, 6.27, 5.611], [3.376, 6.275, 7.061], [4.839, 8.393, 0.271], [8.224, 1.233, 8.389], [5.567, 8.073, 3.362], [4.524, 3.521, 1.903], [9.823, 1.006, 3.653]], "Ti": [[2.947, 2.168, 7.513], [3.551, 9.346, 5.959], [2.307, 9.179, 9.048]]}}, "run_times": ["a learned potential's quench at 7 K/ps in LAMMPS, 4 melts to a run, 4 runs (400 to 402 atoms): 3,833 to 3,956 s each on 4 vCPUs (AMD EPYC).", "a learned potential's quench of 6 small cells in LAMMPS (77 atoms): 234 s on 4 vCPUs (AMD EPYC).", "r²SCAN relaxation, 6 runs (77 to 82 atoms): 15 to 92 s each on 16 vCPUs (AMD EPYC, Intel Xeon).", "r²SCAN single point, 6 runs (77 to 82 atoms): 7 to 18 s each on 16 vCPUs (Intel Xeon).", "HSE06 single point, 6 runs (77 to 82 atoms): 21 to 30 s each on 16 vCPUs (Intel Xeon)."]}